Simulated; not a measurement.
{"film": "amorphous In–Ga–Zn oxide (In:Ga:Zn = 2:1:3)", "defect": "one added O", "series": "Added O atoms in amorphous In–Ga–Zn oxide (In:Ga:Zn = 2:1:3), from site to site", "method": "Plane-wave PAW DFT in our DFT code, at the one k-point (¼, ¼, ¼) and at the film's own fixed lattice. r²SCAN found the structures, with the middle of a smooth cutoff at 330 eV in the searches and then at 540 eV. HSE06, DD-PBE0 and HISS are single points at those structures, at 510 eV. DD-PBE0 has 1/ε∞ = 0.26 of exact exchange, by the film's calculated ε∞, and HISS is a double range-separated hybrid. An even number of electrons was relaxed without spin, and then tested for a lower magnetic state in r²SCAN, but in the hybrids only at a peroxide's saddles with a narrow gap. \"HSE06, relaxed\" is no single point, but has each structure converged again in HSE06. At each charge DFT relaxed starting structures about the site. Where a first round of those gave a form of the wanted sort, with an even number of electrons, a learned potential proposed more. The lowest form of that sort was taken, which needn't be the lowest in the cell. Where hops were searched, it then settled, step by step, into any lower minimum that it reaches with its charge kept, either over less than 0.2 eV or, if that minimum is no hop away, by a way no higher than its lowest hop. The film wasn't annealed about it. At −2 the added O is an oxide ion like the rest, and is taken to be the one that is left over when all O are matched to the perfect film's sites by the least movement. At 0 two O are bonded, as a peroxide. The first starts lay within about 3.5 Å of the chosen O, and were followed wherever they relaxed to. The charge −1, which has one hole within 4.2 Å of the added O, was searched from their forms. A single hole counts as trapped if two atoms have at least 0.45 of its spin in r²SCAN, by Hirshfeld's moments. r²SCAN tends to spread a hole, and to distort the film too little about it. It may find none where a hybrid would, and the hybrids' single points may bind one too weakly. That, or a missed form, would make the correlation energy U too low. So a hole was also relaxed in HSE06 directly, with the metals pushed back from one O near the defect, and the spin set there. It began from r²SCAN's lowest minimum, or from the form with no hole, and r²SCAN's starts may include its result. In \"HSE06, relaxed\", levels and comparisons between sites take the lower of the two forms, unless that hole went over 4.2 Å away. Where it's over 0.1 eV the lower, those comparisons leave out the other methods' values that involve this charge, as a film's means always do. They leave out those values in every method where HSE06's hole didn't stay at the defect, and r²SCAN's lies over 0.2 eV above one that spread or went elsewhere. A hop moves the defect by over 1.5 Å, or changes which anions are bonded to each other. It keeps its charge all the way, and in r²SCAN has a barrier back of at least 0.15 eV. Ways on which the charge leaves for a band weren't aimed at, and don't count. An oxide ion often moves by pushing on the next, so any O within 3 Å of it may make that move. But where the spare's own place moves no more than 1.5 Å, it's called a rearrangement, and isn't ranked among the ion's hops. A peroxide's paths were searched without spin, so a lower one on which its two holes part would be missed. A hop's barrier is r²SCAN's highest saddle over the start, with no zero-point energy or correction for images. Where it has several, those within 0.1 eV of that one were tested too, and some lower ones, as where its prefactor is large. So was every saddle at which a peroxide's bond is over 1.6 Å long, or shared with a third O, as the hybrids raise those. Its rate adds the waiting time over any of them that lengthens the wait by a quarter or more in some method. An untested one may still be the slowest. A rate is along that one way, and counts no time in any minimum but the start. A hop's end may fall further. A single hop may be undone, so these aren't the activation energies of diffusion. Climbing-image nudged elastic bands (NEBs) ran towards the likeliest neighbouring minima. A saddle was sought at each hump, and any that converged was relaxed down both sides, until saddles, or NEBs with no hump, joined the two ends, or a few rounds had run. The lowest hops found are given, with each sort of end in turn. Rates are from harmonic transition-state theory with quantum modes and no thermal expansion, times Skodje and Truhlar's tunnelling factor for a parabolic barrier. A prefactor is one saddle's rate divided by exp(−barrier/kT), so it includes the zero-point energy, which the barrier leaves out. Every method's rate has r²SCAN's prefactor, in which any other mode within 15 cm⁻¹ of zero counts as 15. The modes are the whole cell's, at the lower cutoff. Structures and charges are r²SCAN's. A way that was still unjoined after a few rounds of NEBs was dropped, unless those put it under every joined hop, in which case more were run. In, Ga and Zn count as bonded to O, F or N within 2.65, 2.35 and 2.5 Å, and to Cl within 0.35 more. Two anions are bonded within 2.1 Å, or 2.3 with Cl. A metal's count of O leaves out an added O₂. Its bond to O is broken or made if it passes that length by 0.15 Å on both sides.", "film's_making": "The film is modelled by 7 cubic, periodic and stoichiometric cells of 162 atoms, with no surface and no hydrogen of their own. A learned potential cooled each from a melt, at 10 K/ps from 1,900 to 700 K, at no pressure. 3 more of this film's cells were dropped for beginning to crystallise. r²SCAN relaxed the cells to zero pressure, though a cube keeps a shear stress of about 1 GPa, and aged them: it put a vacancy (neutral, and +2) or a proton at each O, or a hydride beside each metal atom, relaxed, undid that and relaxed again, and kept any form that was over 0.04 eV lower with no O–O or metal–metal bond. A wider search can still find lower ones. A sputtered or ALD film isn't made so, and its structure may differ.", "known_errors": "At 14 sites of seven such defects in two compositions, r²SCAN's search was repeated with about twice the starts and paths. Two, of F and Cl in an O's place, found lower starts and hadn't ended. Of the others' 14 lowest barriers, eight stayed within 0.05 eV, and six fell, by 3 to 23%, so a lower hop is often missed. Converged again in cells four times as large, in r²SCAN at the lower cutoff, 13 barriers moved by 0.06 eV (root mean square; 4% of their mean), and one of them by about 20%. Another, which moves 26 atoms, didn't converge there. At the same structures, 94 r²SCAN barriers, none of them O₂'s, differed in VASP by 0.05 eV (root mean square; 4% of their mean), and the oxide ion's by 9%. Against the RPA at the same structures, 131 barriers of F, Cl, N₂ and the oxide ion differed by 8% in r²SCAN, 4% in HSE06, 5% in DD-PBE0 and 14% in HISS (root mean squares, over their mean of 1.3 eV). But 31 of a peroxide were on average 5% under the RPA's in r²SCAN, and 28% over it in HSE06, 33% in DD-PBE0 and 55% in HISS. These defects' prefactors weren't tested, and nor was the harmonic approximation.", "lab_check": "We know of no measured barrier or rate that is surely this defect's, so these values are unchecked.", "cell": {"atoms": "In24 Ga12 Zn36 O90", "side_Å": 12.71, "film's_density_g/cm³": 6.06}, "site": "cell 5, site 88, an O that was chosen at random, apart from its cell's others, though its defect then led to a lower form of the cell", "charges": [{"charge": "−2", "start": {"it_is": "an oxide ion", "its_anions": [{"atom": "O", "its_metals_(and_how_many_O_each_has)": "Ga at 1.94 Å (5 O), Zn at 2.01 Å (4 O), In at 2.13 Å (5 O), Ga at 2.15 Å (5 O)", "Bader_charge_e": -1.33}]}, "other_charges'_lowest_forms,_with_electrons_at_the_conduction_edge": {"0": {"away_Å": 8.0, "over_this_start,_with_that_move_but_no_barrier_eV": {"r²SCAN": 1.32, "HSE06": 1.62, "DD-PBE0": 2.3, "HISS": 2.41, "HSE06, relaxed": 1.67}}, "−1": {"away_Å": 0.3, "over_this_start,_with_that_move_but_no_barrier_eV": {"r²SCAN": 1.07, "HSE06": 1.51, "DD-PBE0": 1.86, "HISS": 1.99, "HSE06, relaxed": 1.52}}}, "search": "43 relaxations at neighbouring places, 43 NEBs and 38 saddles, some of which may be the same", "hops": [{"hop": "the spare oxide ion moves on", "the_spare's_place_moves,_whichever_O_takes_it,_by_Å": 3.02, "saddles_on_the_way": 6, "film's_change": {"furthest_move": "O by 1.90 Å", "move_over_0.5_Å": "4 O, 7 Zn, 1 Ga and 1 In", "bonds_broken": "2 In–O, 1 Ga–O and 10 Zn–O", "bonds_made": "3 In–O, 1 Ga–O and 7 Zn–O"}, "saddle": {"its_unstable_mode_moves_most": "O", "moving_O's_metals": "Zn at 1.91 Å (4 O), In at 2.06 Å (6 O)", "atoms_within_3.5_Å_of_the_moving_O_xyz": "O 0.00 0.00 0.00; Zn 0.40 1.83 0.38; In -0.54 -1.46 1.35; In 2.49 -0.40 -0.84; Zn -2.50 1.04 -0.18; O 2.28 1.68 -0.43; O -0.52 -2.76 -0.68; O 1.34 -0.32 -2.58; Zn 0.39 -1.94 -2.16; O -0.76 0.23 2.83; O -1.31 2.65 -0.24; O 1.44 -2.37 1.32", "imaginary_wavenumber_cm⁻¹": 170}, "end": {"it_is": "an oxide ion", "its_anions": [{"atom": "O", "its_metals_(and_how_many_O_each_has)": "Zn at 2.02 Å (4 O), Zn at 2.06 Å (4 O), In at 2.16 Å (5 O), In at 2.40 Å (6 O)", "Bader_charge_e": -1.28}]}, "end_over_the_start_eV": {"r²SCAN": 0.32, "HSE06": 0.45, "DD-PBE0": 0.46, "HISS": 0.6}, "barrier_eV": {"r²SCAN": 1.06, "HSE06": 1.19, "DD-PBE0": 1.2, "HISS": 1.38, "HSE06, relaxed": 1.19}, "barrier's_range_across_methods": {"eV": 0.32, "percent_of_their_mean": 26}, "zero-point_change_eV": -0.06, "rates": {"100 °C": {"prefactor_THz": 76.0, "log10_of_the_rate_per_second": {"r²SCAN": -0.5, "HSE06": -2.2, "DD-PBE0": -2.4, "HISS": -4.8, "HSE06, relaxed": -2.1}, "range_in_decades": 4.3}, "250 °C": {"prefactor_THz": 60.0, "log10_of_the_rate_per_second": {"r²SCAN": 3.5, "HSE06": 2.3, "DD-PBE0": 2.2, "HISS": 0.5, "HSE06, relaxed": 2.3}, "range_in_decades": 3.1}, "400 °C": {"prefactor_THz": 55.0, "log10_of_the_rate_per_second": {"r²SCAN": 5.8, "HSE06": 4.8, "DD-PBE0": 4.7, "HISS": 3.4, "HSE06, relaxed": 4.9}, "range_in_decades": 2.4}}, "notes": ["At the end, relaxing in HSE06 led to another structure, with a move of 1.2 Å, so that has no value.", "Much of the cell rearranges on the way, so its barrier and prefactor may depend strongly on the cell's size."]}, {"hop": "the spare oxide ion moves on", "the_spare's_place_moves,_whichever_O_takes_it,_by_Å": 4.0, "saddles_on_the_way": 4, "film's_change": {"furthest_move": "O by 2.12 Å", "move_over_0.5_Å": "5 O and 2 Zn", "bonds_broken": "3 Ga–O and 2 Zn–O", "bonds_made": "3 In–O, 1 Ga–O and 4 Zn–O"}, "saddle": {"its_unstable_mode_moves_most": "O", "moving_O's_metals": "Ga at 1.95 Å (5 O), Ga at 1.99 Å (5 O), Zn at 1.99 Å (5 O)", "atoms_within_3.5_Å_of_the_moving_O_xyz": "O 0.00 0.00 0.00; Ga 0.63 1.63 -0.86; Ga -1.17 -1.59 0.27; Zn -0.50 1.09 1.59; O -1.02 2.40 0.12; O -1.77 -0.77 1.80; O 2.23 0.75 -1.29; O -1.56 -1.94 -1.55; Ga 2.92 -0.04 0.23; O -0.08 1.49 -2.58; O 0.06 -2.98 0.45; In -0.98 -0.43 -2.83; Zn -2.58 1.51 -0.55; O 2.58 -1.13 1.62", "imaginary_wavenumber_cm⁻¹": 60}, "end": {"it_is": "an oxide ion", "its_anions": [{"atom": "O", "its_metals_(and_how_many_O_each_has)": "Ga at 1.89 Å (5 O), Zn at 2.05 Å (5 O), Zn at 2.10 Å (4 O), In at 2.21 Å (6 O)", "Bader_charge_e": -1.31}]}, "end_over_the_start_eV": {"r²SCAN": 0.7, "HSE06": 0.75, "DD-PBE0": 0.74, "HISS": 0.71, "HSE06, relaxed": 0.76}, "barrier_eV": {"r²SCAN": 1.15, "HSE06": 1.26, "DD-PBE0": 1.26, "HISS": 1.36, "HSE06, relaxed": 1.27}, "barrier's_range_across_methods": {"eV": 0.21, "percent_of_their_mean": 17}, "zero-point_change_eV": -0.04, "rates": {"100 °C": {"prefactor_THz": 31.0, "log10_of_the_rate_per_second": {"r²SCAN": -2.0, "HSE06": -3.5, "DD-PBE0": -3.6, "HISS": -4.9, "HSE06, relaxed": -3.6}, "range_in_decades": 2.8}, "250 °C": {"prefactor_THz": 28.0, "log10_of_the_rate_per_second": {"r²SCAN": 2.4, "HSE06": 1.3, "DD-PBE0": 1.3, "HISS": 0.4, "HSE06, relaxed": 1.2}, "range_in_decades": 2.0}, "400 °C": {"prefactor_THz": 27.0, "log10_of_the_rate_per_second": {"r²SCAN": 4.8, "HSE06": 4.0, "DD-PBE0": 4.0, "HISS": 3.3, "HSE06, relaxed": 3.9}, "range_in_decades": 1.6}}}], "barriers_of_the_other_hops_that_were_found,_in_r²SCAN_at_the_lower_cutoff_eV": [1.24, 1.29, 1.45, 1.77, 1.88, 2.15], "notes": ["While its hops were searched, it settled 0.35 eV under the first search's lowest form, in r²SCAN, and they start from there."]}, {"charge": "0", "start": {"it_is": "a peroxide ion", "bonds": ["O–O at 1.490 Å"], "its_anions": [{"atom": "O", "its_metals_(and_how_many_O_each_has)": "Zn at 1.95 Å (4 O), Zn at 2.13 Å (4 O), In at 2.24 Å (6 O)", "Bader_charge_e": -0.73}, {"atom": "O", "its_metals_(and_how_many_O_each_has)": "Zn at 2.02 Å (4 O), Ga at 2.16 Å (5 O), Zn at 2.47 Å (5 O)", "Bader_charge_e": -0.72}]}, "other_charges'_lowest_forms,_with_electrons_at_the_conduction_edge": {"−1": {"away_Å": 7.9, "over_this_start,_with_that_move_but_no_barrier_eV": {"r²SCAN": -0.26, "HSE06": -0.11, "DD-PBE0": -0.44, "HISS": -0.42, "HSE06, relaxed": -0.15}}, "−2": {"away_Å": 8.0, "over_this_start,_with_that_move_but_no_barrier_eV": {"r²SCAN": -1.32, "HSE06": -1.62, "DD-PBE0": -2.3, "HISS": -2.41, "HSE06, relaxed": -1.67}}}, "search": "36 relaxations at neighbouring places, 18 NEBs and 19 saddles, some of which may be the same", "hops": [{"hop": "the O–O bond passes to another pair of O", "saddles_on_the_way": 2, "film's_change": {"furthest_move": "O by 2.08 Å", "move_over_0.5_Å": "3 O and 1 In", "bonds_broken": "2 In–O, 1 Ga–O and 1 Zn–O", "bonds_made": "1 In–O and 1 Zn–O"}, "saddle": {"its_unstable_mode_moves_most": "O", "bonds": ["O–O at 1.823 Å", "O–O at 1.976 Å"], "its_anions": [{"atom": "O", "its_metals_(and_how_many_O_each_has)": "Ga at 1.91 Å (5 O), In at 2.13 Å (5 O), In at 2.32 Å (6 O)", "Bader_charge_e": -1.02}, {"atom": "O", "its_metals_(and_how_many_O_each_has)": "Zn at 1.91 Å (4 O), Zn at 1.98 Å (4 O), Zn at 1.99 Å (4 O), In at 2.41 Å (6 O)", "Bader_charge_e": -1.09}, {"atom": "O", "its_metals_(and_how_many_O_each_has)": "Ga at 2.01 Å (5 O), In at 2.47 Å (6 O)", "Bader_charge_e": -0.68}], "moving_O's_metals": "Ga at 2.01 Å (5 O), In at 2.47 Å (6 O)", "atoms_within_3.5_Å_of_the_moving_O_xyz": "O 0.00 0.00 0.00; O -0.59 -1.53 0.80; O 0.93 1.40 -1.03; Ga -1.90 -0.62 -0.25; In 0.40 2.12 1.20; Zn 0.77 0.21 -2.62; In 1.11 -2.48 -0.47; O 2.68 -1.10 0.15; Zn 2.68 0.63 -0.92; O -0.96 1.33 2.57; O -2.90 0.95 0.06; O -2.03 -0.93 -2.11; O 0.88 -1.67 -2.49; O 2.19 1.19 2.03; Ga 2.63 -0.58 1.94; O -0.76 3.31 -0.06", "imaginary_wavenumber_cm⁻¹": 241}, "end": {"it_is": "a peroxide ion", "bonds": ["O–O at 1.441 Å"], "its_anions": [{"atom": "O", "its_metals_(and_how_many_O_each_has)": "Ga at 1.83 Å (4 O), In at 2.47 Å (6 O)", "Bader_charge_e": -0.67}, {"atom": "O", "its_metals_(and_how_many_O_each_has)": "In at 2.13 Å (5 O), In at 2.16 Å (6 O)", "Bader_charge_e": -0.73}]}, "end_over_the_start_eV": {"r²SCAN": 0.81, "HSE06": 0.72, "DD-PBE0": 0.71, "HISS": 0.61, "HSE06, relaxed": 0.73}, "barrier_eV": {"r²SCAN": 1.17, "HSE06": 1.58, "DD-PBE0": 1.61, "HISS": 1.92, "HSE06, relaxed": 1.58}, "barrier's_range_across_methods": {"eV": 0.75, "percent_of_their_mean": 48}, "zero-point_change_eV": -0.06, "rates": {"100 °C": {"prefactor_THz": 140.0, "log10_of_the_rate_per_second": {"r²SCAN": -1.6, "HSE06": -7.2, "DD-PBE0": -7.7, "HISS": -11.7, "HSE06, relaxed": -7.2}, "range_in_decades": 10.1}, "250 °C": {"prefactor_THz": 110.0, "log10_of_the_rate_per_second": {"r²SCAN": 2.8, "HSE06": -1.2, "DD-PBE0": -1.5, "HISS": -4.4, "HSE06, relaxed": -1.2}, "range_in_decades": 7.2}, "400 °C": {"prefactor_THz": 100.0, "log10_of_the_rate_per_second": {"r²SCAN": 5.3, "HSE06": 2.2, "DD-PBE0": 1.9, "HISS": -0.3, "HSE06, relaxed": 2.2}, "range_in_decades": 5.6}}}], "barriers_of_the_other_hops_that_were_found,_in_r²SCAN_at_the_lower_cutoff_eV": [1.17, 1.26, 1.4, 1.49, 1.73, 1.82, 1.93], "notes": ["In r²SCAN, HSE06, DD-PBE0, HISS and relaxed HSE06, another charge's lowest form lies under the top of every hop that was found, so it may sooner change its charge in a film that has free electrons. Doing so in place may take more."]}], "note_on_the_runs": "A run of rough relaxations has up to four, with the time of all and the steps of the longest.", "run_times": ["rough r²SCAN relaxations of a search, in our DFT code, 21 runs (163 atoms): 297 to 1,529 s each on 4 vCPUs (AMD EPYC, AMD EPYC 9755, Intel Xeon).", "rough r²SCAN bands, with their saddles and descents, in our DFT code, 61 runs (163 atoms): 154 to 3,955 s each on 4 vCPUs (AMD EPYC, AMD EPYC 9755, Intel Xeon).", "r²SCAN saddle search and single point, in our DFT code, 3 runs (163 atoms): 277 to 375 s each on 8 vCPUs (AMD EPYC 9755, Intel Xeon).", "single points in HSE06, DD-PBE0, HISS, with the search for lower states, in our DFT code, 6 runs (163 atoms): 38 to 46 s each on one H100.", "HSE06 saddle search and single point, in our DFT code, 3 runs (163 atoms): 31 to 41 s each on one H100.", "r²SCAN relaxation and single point, in our DFT code, 3 runs (163 atoms): 235 to 351 s each on 8 vCPUs (Intel Xeon, Intel Xeon 6975P-C).", "HSE06 relaxation and single point, in our DFT code, 3 runs (163 atoms): 21 to 38 s each on one H100.", "the whole cell's rough r²SCAN force constants, by finite differences, in our DFT code, 5 runs (163 atoms): 166 to 209 s each on one H100."]}